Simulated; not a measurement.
{"material": "Fm-3m NiSi₂(110) on Pm-3m RbCaF₃(110)", "family": "metals on semiconductors and insulators", "design": {"substrate": "RbCaF3", "film": "NiSi2", "fit": 1}, "method": "One abrupt interface between two stoichiometric slabs in vacuum, at 0 K, with the film strained to the substrate. Each crystal was relaxed beforehand in r²SCAN+rVV10 in VASP. The learned potential PET-MAD ranked its faces and endings, and with D3 chose the arrangement, and but for a ferromagnet set the film's thinning and inner displacements and each slab's far face, which DFT holds as they are. r²SCAN+rVV10 in our DFT code (PAW, 480 eV, dipole correction) relaxed up to 6 Å on each side of the interface, and the same atoms of each slab alone, for up to three pairs of endings. The values are those of the pair with the highest work of separation less what its two cuts cost in the potential. Band edges are those of the unstrained bulk crystals in HSE06, plus any spin–orbit shift from r²SCAN in VASP, lined up by the atoms' potentials in each slab's middle, and followed to the interface along any field there.", "check_against_measurements": {"summary": "The barriers were compared with published measurements on 249 pairs, whatever face was measured and with a pair's two barriers related by its measured gap, and were 0.45 eV off for electrons and 0.53 for holes (root mean square), with the largest misses on wide gaps. Their differences between two substrates under one metal beat predicting none, though for electrons only narrowly without the gaps of over 5 eV, but those between two metals on one substrate didn't: they were 0.44 eV off against 0.38, though 70% of those measured at 0.2 eV or more had the right sign. The works were compared with those of 62 pairs, mostly from liquid drops on ceramics or glass and then raised by 28% (the median by which the solid metals' calculated surface energies exceed their liquids' measured surface tensions), and were 0.76 J/m² too high on average, most of all on nitrides, SiC and diamond, and their differences were worse than predicting none (1.04 against 0.54 J/m²). The dipole is unchecked. Where two metals' barriers were calculated to differ by 0.65 eV or more, the measured difference was typically a third of that, so a ranking of metals is the calculation's, and may not hold in real contacts. The 25 electron barriers that were calculated at 0.6 eV or less, with 1.5 eV or more for holes, were 0.5 eV too low on average. About a fifth of the library was added after this comparison: most of its magnets, ordered alloys and semimetals, every crystal of over 24 atoms, and those with Pr, Nd or a noble gas. Eleven electron barriers with those metals, seven of them Cr's, were then 0.77 eV off, or 0.43 without Cr on BN, which was 2.2 eV too low. Three more were stopped unfinished.", "properties": {"electron barrier": {"bar": "missed, with an error in a change of substrate of 0.63 eV, against a bar of 0.40 and 1.31 for predicting no change", "least_change_taken_as_resolved": "0.65 eV"}, "hole barrier": {"bar": "missed, with an error in a change of substrate of 0.80 eV, against a bar of 0.40 and 1.71 for predicting no change", "least_change_taken_as_resolved": "0.8 eV"}}, "failed": {"a barrier's change between two metals on one substrate": "an error of 0.44 eV, against a bar of 0.40 and 0.38 for predicting no change", "work of separation": "an error in a change of 1.04 J/m², against a bar of 0.45 and 0.54 for predicting no change"}}, "known_limit": "An outer plane is only partly filled on RbCaF₃(110) (which keeps F of a plane of F₂). Such a face's bare levels may be far from a real surface's, and so may the line-up where the crystals hardly bond. Against measurements of liquid metals on crystals with a gap, this method's works of separation did worse than predicting no change. They are those of ideal, clean faces, and can be many times the measured ones, above all on diamond, SiC and nitrides.", "warnings": ["Nothing tests whether the two crystals would react, or whether this interface could be grown. Other faces, endings or oxygen contents can give very different values."], "substrate": {"formula": "RbCaF3", "space_group": "Pm-3m", "lattice_lengths_A": [4.438, 4.438, 4.438], "face": "(110)", "cells_in_the_ending": 1, "outer_planes_before_relaxing": "F, RbCaF at 1.6 Å", "hse06_gap_eV": 8.72, "spin_orbit_coupling_included": true, "bare_ionisation_energy_eV": 9.55, "bare_electron_affinity_eV": 0.84}, "film": {"formula": "NiSi2", "space_group": "Fm-3m", "lattice_lengths_A": [5.375, 5.375, 5.375], "face": "(110)", "cells_in_the_ending": 1, "outer_planes_before_relaxing": "NiSi₂, NiSi₂ at 1.9 Å", "bare_work_function_eV": 4.77}, "fit": "4 cells of NiSi₂(110) on 3 of RbCaF₃(110), with [1-10] along [1-11], in 83.5 Å² and 174 atoms; the film is strained by +1.1% and +1.1% in the plane and −0.6% along its normal", "values": {"electron_barrier_eV": 2.83, "hole_barrier_eV": 5.89, "work_of_separation_J_per_m2": 0.58, "shortest_distance_across_A": 1.73, "interface_dipole_eV": 1.1}, "standard_errors": {}, "definitions": {"electron_barrier_eV": "The substrate's conduction edge less the Fermi level.", "hole_barrier_eV": "The Fermi level less the substrate's valence edge.", "work_of_separation_J_per_m2": "The energy to part the interface into two relaxed slabs, with the film still strained.", "shortest_distance_across_A": "The shortest distance between an atom of the substrate and one of the film.", "interface_dipole_eV": "How far joining raises the film's levels against the substrate's, from where a common vacuum level puts them."}, "search": ["the learned potential PET-MAD, with D3's dispersion, relaxed 32 placings, and has a work of separation of 0.66 J/m² for this one", "RbCaF₃ ends, before relaxing and in one cell of its face, in F, RbCaF at 1.6 Å", "NiSi₂ ends, before relaxing and in one cell of its face, in NiSi₂, NiSi₂ at 1.9 Å"], "other_endings": [], "bonding": "shortest distance across 1.73 Å (Si–F, the film's atom first); contacts within 1.17 times their covalent radii and 0.7 Å of both atoms' shortest: Si–F 2.4 per nm² at 1.73–1.84 Å, Ni–F 1.2 per nm² at 2.11 Å, Si–Ca 1.2 per nm² at 3.08 Å, Ni–Ca 1.2 per nm² at 3.28 Å, Si–Rb 3.6 per nm² at 3.38–3.78 Å", "structure": {"cell_A": [[4.438, 6.276, 0.0], [-8.875, 6.276, 0.0], [0.0, 0.0, 44.8]], "symbols": "F Rb Ca F F F Rb Ca F F F Rb Ca F F F Rb Ca F F F Rb Ca F F F Rb Ca F F F Rb Ca F F F Rb Ca F F F Rb Ca F F F Rb Ca F F F Rb Ca F F F Rb Ca F F F Rb Ca F F F Rb Ca F F F Rb Ca F F F Rb Ca F F F Rb Ca F F F Rb Ca F F Ni Si Si Ni Si Si Ni Si Si Ni Si Si Ni Si Si Ni Si Si Ni Si Si Ni Si Si Ni Si Si Ni Si Si Ni Si Si Ni Si Si Ni Si Si Ni Si Si Ni Si Si Ni Si Si Ni Si Si Ni Si Si Ni Si Si Ni Si Si Ni Si Si Ni Si Si Ni Si Si Ni Si Si Ni Si Si Ni Si Si Ni Si Si Ni Si Si", "substrate_atoms": 90, "positions_from_the_learned_potential_A": [[-2.22, 8.25, 6.87], [-4.43, 9.38, 7.98], [-2.21, 6.37, 7.9], [-4.43, 6.0, 7.77], [-2.22, 10.83, 9.26], [-2.22, 7.57, 9.71], [-4.44, 6.25, 11.09], [-2.22, 9.4, 11.0], [-4.44, 9.45, 11.02], [-2.22, 7.84, 12.59], [-2.22, 10.98, 12.59], [-4.44, 9.41, 14.16], [-2.22, 6.28, 14.16], [-4.44, 6.28, 14.16], [-6.66, 4.71, 15.73], [-2.22, 7.84, 15.73], [-4.44, 6.28, 17.3], [-2.22, 9.41, 17.3], [-4.44, 9.41, 17.3], [-2.22, 7.84, 18.86], [-2.22, 10.98, 18.86], [-4.46, 9.42, 20.33], [-2.21, 6.25, 20.42], [-4.44, 6.3, 20.43], [-2.22, 10.89, 22.0], [-2.22, 7.63, 22.19], [-4.52, 6.16, 23.27], [-2.23, 9.3, 23.58], [-4.42, 9.35, 23.32], [-6.7, 4.86, 25.02], [-6.65, 8.25, 6.87], [0.0, 3.1, 7.98], [-6.65, 6.37, 7.9], [-4.43, 12.27, 7.77], [2.22, 4.56, 9.26], [-6.66, 7.57, 9.71], [-4.44, 12.52, 11.09], [-6.65, 9.4, 11.0], [0.0, 3.17, 11.02], [-6.66, 7.84, 12.59], [2.22, 4.71, 12.59], [0.0, 3.14, 14.16], [-6.66, 6.28, 14.16], [-0.0, 0.0, 14.16], [2.22, 4.71, 15.73], [-6.66, 7.84, 15.73], [-0.0, 0.0, 17.3], [2.22, 3.14, 17.3], [0.0, 3.14, 17.3], [-6.66, 7.84, 18.86], [2.22, 4.71, 18.86], [0.0, 3.14, 20.36], [-6.66, 6.26, 20.42], [0.01, 0.03, 20.42], [2.22, 4.51, 21.77], [-6.66, 7.67, 22.19], [-4.42, 12.49, 23.28], [2.23, 3.2, 23.53], [-0.0, 3.12, 23.37], [2.28, 5.18, 24.52], [-2.22, 1.98, 6.87], [0.0, 9.38, 7.98], [2.22, 6.37, 7.9], [0.0, 6.0, 7.77], [-2.22, 4.56, 9.26], [2.21, 7.57, 9.71], [0.0, 6.25, 11.09], [-2.22, 3.12, 11.0], [-4.44, 3.17, 11.02], [-2.22, 1.57, 12.59], [-2.22, 4.71, 12.59], [-4.44, 3.14, 14.16], [2.22, 6.28, 14.16], [0.0, 6.28, 14.16], [-2.22, 4.71, 15.73], [-2.22, 1.57, 15.73], [-0.0, 6.28, 17.3], [-2.22, 3.14, 17.3], [-4.44, 3.14, 17.3], [-2.22, 1.57, 18.86], [-2.22, 4.71, 18.86], [-4.41, 3.14, 20.35], [2.23, 6.28, 20.42], [0.01, 6.34, 20.47], [-2.24, 4.56, 21.9], [2.25, 7.74, 22.21], [0.12, 6.31, 23.36], [-2.2, 3.21, 23.64], [0.01, 9.41, 23.34], [-2.18, 5.42, 24.61], [-4.24, 5.21, 37.81], [-1.96, 5.95, 37.92], [0.14, 4.46, 37.93], [-0.92, 5.2, 35.89], [-0.93, 2.86, 36.05], [-3.12, 4.4, 36.05], [-4.24, 5.2, 34.12], [-2.05, 6.0, 34.11], [0.22, 4.4, 34.11], [-0.91, 5.2, 32.25], [-0.93, 2.85, 32.25], [-3.12, 4.41, 32.25], [-4.27, 5.2, 30.39], [-2.07, 6.02, 30.39], [0.25, 4.38, 30.42], [-0.89, 5.2, 28.68], [-0.94, 2.89, 28.5], [-3.08, 4.39, 28.54], [-4.16, 5.16, 26.79], [-1.96, 5.92, 26.33], [0.08, 4.48, 26.67], [0.2, 2.07, 37.81], [-6.4, 9.09, 37.92], [-4.3, 7.6, 37.93], [-5.35, 8.34, 35.89], [-5.37, 6.0, 36.05], [-7.55, 7.54, 36.05], [0.19, 2.06, 34.12], [-6.48, 9.14, 34.11], [-4.22, 7.54, 34.11], [-5.35, 8.34, 32.25], [-5.36, 5.99, 32.25], [-7.56, 7.54, 32.25], [0.21, 2.04, 30.37], [-6.47, 9.13, 30.38], [-4.23, 7.55, 30.37], [-5.35, 8.35, 28.54], [-5.35, 6.02, 28.46], [-7.56, 7.55, 28.45], [0.16, 2.14, 26.7], [-6.46, 9.08, 26.62], [-4.19, 7.52, 26.57], [-2.02, 8.34, 37.81], [0.26, 9.09, 37.92], [2.36, 7.6, 37.93], [1.3, 8.34, 35.89], [1.29, 6.0, 36.05], [-0.9, 7.54, 36.05], [-2.02, 8.34, 34.12], [0.17, 9.14, 34.11], [2.44, 7.54, 34.11], [1.3, 8.34, 32.25], [1.29, 5.99, 32.25], [-0.9, 7.54, 32.25], [-2.04, 8.36, 30.39], [0.17, 9.13, 30.37], [2.45, 7.53, 30.39], [1.32, 8.32, 28.59], [1.28, 5.99, 28.44], [-0.89, 7.54, 28.5], [-1.94, 8.26, 26.66], [0.25, 9.1, 26.57], [2.37, 7.66, 26.6], [2.42, 5.21, 37.81], [-4.18, 12.22, 37.92], [-2.08, 10.74, 37.93], [-3.13, 11.47, 35.89], [-3.15, 9.13, 36.05], [-5.33, 10.68, 36.05], [2.41, 5.2, 34.12], [-4.27, 12.28, 34.11], [-2.0, 10.67, 34.11], [-3.13, 11.47, 32.25], [-3.15, 9.13, 32.25], [-5.34, 10.68, 32.25], [2.44, 5.19, 30.35], [-4.23, 12.24, 30.34], [-2.03, 10.69, 30.33], [-3.14, 11.45, 28.42], [-3.13, 9.07, 28.42], [-5.38, 10.7, 28.39], [2.34, 5.24, 26.6], [-4.39, 12.41, 26.71], [-1.87, 10.59, 26.62]], "relaxed_positions_A": [[-2.22, 8.25, 6.87], [-4.43, 9.38, 7.98], [-2.21, 6.37, 7.9], [-4.43, 6.0, 7.77], [-2.22, 10.83, 9.26], [-2.22, 7.57, 9.71], [-4.44, 6.25, 11.09], [-2.22, 9.4, 11.0], [-4.44, 9.45, 11.02], [-2.22, 7.84, 12.59], [-2.22, 10.98, 12.59], [-4.44, 9.41, 14.16], [-2.22, 6.28, 14.16], [-4.44, 6.28, 14.16], [-6.66, 4.71, 15.73], [-2.22, 7.84, 15.73], [-4.44, 6.28, 17.3], [-2.22, 9.41, 17.3], [-4.44, 9.41, 17.3], [-2.22, 7.84, 18.86], [-2.22, 10.98, 18.86], [-4.45, 9.42, 20.38], [-2.21, 6.25, 20.43], [-4.43, 6.29, 20.37], [-2.2, 10.9, 21.98], [-2.21, 7.67, 22.14], [-4.52, 6.18, 23.26], [-2.22, 9.31, 23.58], [-4.41, 9.38, 23.24], [-6.59, 4.81, 25.06], [-6.65, 8.25, 6.87], [0.0, 3.1, 7.98], [-6.65, 6.37, 7.9], [-4.43, 12.27, 7.77], [2.22, 4.56, 9.26], [-6.66, 7.57, 9.71], [-4.44, 12.52, 11.09], [-6.65, 9.4, 11.0], [0.0, 3.17, 11.02], [-6.66, 7.84, 12.59], [2.22, 4.71, 12.59], [0.0, 3.14, 14.16], [-6.66, 6.28, 14.16], [0.0, 0.0, 14.16], [2.22, 4.71, 15.73], [-6.66, 7.84, 15.73], [0.0, 0.0, 17.3], [2.22, 3.14, 17.3], [0.0, 3.14, 17.3], [-6.66, 7.84, 18.86], [2.22, 4.71, 18.86], [0.0, 3.15, 20.42], [-6.65, 6.26, 20.43], [0.01, 0.02, 20.36], [2.24, 4.51, 21.74], [-6.65, 7.71, 22.15], [-4.4, 12.51, 23.26], [2.24, 3.22, 23.54], [0.01, 3.17, 23.28], [2.3, 5.21, 24.48], [-2.22, 1.98, 6.87], [0.0, 9.38, 7.98], [2.22, 6.37, 7.9], [0.0, 6.0, 7.77], [-2.22, 4.56, 9.26], [2.21, 7.57, 9.71], [0.0, 6.25, 11.09], [-2.22, 3.12, 11.0], [-4.44, 3.17, 11.02], [-2.22, 1.57, 12.59], [-2.22, 4.71, 12.59], [-4.44, 3.14, 14.16], [2.22, 6.28, 14.16], [0.0, 6.28, 14.16], [-2.22, 4.71, 15.73], [-2.22, 1.57, 15.73], [0.0, 6.28, 17.3], [-2.22, 3.14, 17.3], [-4.44, 3.14, 17.3], [-2.22, 1.57, 18.86], [-2.22, 4.71, 18.86], [-4.4, 3.14, 20.41], [2.23, 6.29, 20.43], [0.01, 6.33, 20.41], [-2.25, 4.56, 21.88], [2.27, 7.78, 22.15], [0.13, 6.34, 23.37], [-2.18, 3.23, 23.65], [0.02, 9.4, 23.28], [-2.19, 5.45, 24.59], [-4.26, 5.2, 37.82], [-1.98, 5.94, 37.93], [0.12, 4.46, 37.93], [-0.94, 5.19, 35.9], [-0.95, 2.85, 36.06], [-3.14, 4.4, 36.05], [-4.26, 5.19, 34.13], [-2.07, 5.99, 34.12], [0.2, 4.39, 34.12], [-0.94, 5.19, 32.25], [-0.95, 2.85, 32.26], [-3.14, 4.4, 32.25], [-4.3, 5.2, 30.39], [-2.08, 6.02, 30.4], [0.23, 4.38, 30.41], [-0.92, 5.2, 28.68], [-0.96, 2.88, 28.49], [-3.08, 4.38, 28.54], [-4.15, 5.14, 26.79], [-1.98, 5.91, 26.36], [0.04, 4.47, 26.66], [0.18, 2.06, 37.82], [-6.42, 9.08, 37.93], [-4.32, 7.6, 37.93], [-5.37, 8.33, 35.9], [-5.39, 5.99, 36.06], [-7.57, 7.54, 36.05], [0.17, 2.06, 34.13], [-6.5, 9.13, 34.12], [-4.24, 7.53, 34.12], [-5.37, 8.33, 32.25], [-5.38, 5.99, 32.26], [-7.58, 7.54, 32.25], [0.2, 2.03, 30.37], [-6.48, 9.12, 30.36], [-4.26, 7.55, 30.37], [-5.37, 8.32, 28.52], [-5.39, 6.0, 28.44], [-7.58, 7.53, 28.42], [0.12, 2.14, 26.7], [-6.48, 9.05, 26.58], [-4.18, 7.5, 26.55], [-2.04, 8.34, 37.82], [0.24, 9.08, 37.93], [2.34, 7.6, 37.93], [1.28, 8.33, 35.9], [1.27, 5.99, 36.06], [-0.92, 7.54, 36.05], [-2.04, 8.33, 34.13], [0.15, 9.13, 34.12], [2.42, 7.53, 34.12], [1.28, 8.33, 32.25], [1.27, 5.99, 32.26], [-0.92, 7.54, 32.25], [-2.06, 8.36, 30.4], [0.15, 9.12, 30.37], [2.43, 7.52, 30.38], [1.3, 8.32, 28.58], [1.26, 5.98, 28.43], [-0.91, 7.52, 28.51], [-1.94, 8.25, 26.67], [0.23, 9.09, 26.59], [2.35, 7.64, 26.56], [2.4, 5.2, 37.82], [-4.2, 12.22, 37.93], [-2.1, 10.73, 37.93], [-3.15, 11.47, 35.9], [-3.17, 9.13, 36.06], [-5.35, 10.67, 36.05], [2.39, 5.19, 34.13], [-4.29, 12.27, 34.12], [-2.02, 10.67, 34.12], [-3.15, 11.47, 32.25], [-3.17, 9.12, 32.26], [-5.36, 10.68, 32.25], [2.42, 5.18, 30.35], [-4.25, 12.23, 30.33], [-2.06, 10.69, 30.33], [-3.16, 11.43, 28.43], [-3.16, 9.06, 28.41], [-5.41, 10.68, 28.35], [2.28, 5.24, 26.58], [-4.38, 12.37, 26.64], [-1.86, 10.56, 26.67]], "largest_force_eV_per_A": 0.076}, "run_times": ["structure search with the learned potential PET-MAD and D3 (174 atoms): 277 s on 16 vCPUs (AMD EPYC).", "r²SCAN+rVV10 potentials and edges of a bulk crystal in our DFT code (5 atoms): 3 s on 16 vCPUs (AMD EPYC).", "HSE06 band edges of a bulk crystal in our DFT code (5 atoms): 7 s on 16 vCPUs (Intel Xeon).", "r²SCAN+rVV10 relaxation of a slab in our DFT code, 3 runs (84 to 174 atoms): 44 to 578 s each on 16 vCPUs (AMD EPYC, Intel Xeon).", "r²SCAN+rVV10 single point of a slab in our DFT code, 3 runs (84 to 174 atoms): 70 to 758 s each on 16 vCPUs (AMD EPYC, Intel Xeon)."]}